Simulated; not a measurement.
{"formula": "LaRuAl", "space_group": "Pnma", "property": "orbital make-up of the electronic states", "method": {"name": "r²SCAN, with Löwdin's projections of the states", "program": "our DFT code", "known_error": "In our tests on 61 crystals, our DFT code and VASP agreed within 0.05 eV on a centre and 1 point on a share nine times in ten, but another choice of orbitals often changes a share by 10 to 60% of itself, and typically moves a centre by 0.1 eV, or by 0.3 for an early metal's d and 0.7 for a metal's p."}, "notes": ["Our DFT code projects the states on free atoms' orbitals, made orthogonal by Löwdin's method, and our own script averages over energy, so counts and shares are approximate.", "A shell's centre is the mean energy of the middle 80% of its filled states, over all its element's atoms, and its marks are the means around their 10% and 90% points. Its count includes its share of the bonds, so a formally empty shell has one too.", "Energies are from the Fermi level, and states are counted down to −12 eV, or −17 for La 5d and Al 3p. A shell may have gaps between its marks, so its centre is a mean and needn't be a level. Weight in a distant band can pull a mark far out, and the centre too.", "Densities of states are of both spins, and are converged to about 5%, except beside narrow peaks and in dips. Those at the Fermi level are averaged over about 0.1 eV, so beside a steep edge they take in its tail.", "The rest of the states lies in shells that aren't named, such as most elements' outer s, or in no orbital, as between the atoms. Most metals' empty p shells aren't projected on, so their neighbours' counts and shares take in part of that weight.", "The d shell of La is wide enough to take in part of the neighbours' states, so its weight in the filled states and at the Fermi level can be too high.", "The f shell of La is empty in the free atom, so its count is mixed in from other states, and its weight in the filled states and at the Fermi level depends much on the projection."], "values": {"filled_shells": {"La 5d": {"electrons_per_atom": 2.2, "centre_eV": -2.38, "lower_mark_eV": -5.2, "upper_mark_eV": -0.6}, "La 4f": {"electrons_per_atom": 0.2, "centre_eV": -1.46, "lower_mark_eV": -3.1, "upper_mark_eV": -0.4}, "Ru 4d": {"electrons_per_atom": 7.5, "centre_eV": -1.83, "lower_mark_eV": -3.3, "upper_mark_eV": -0.9}, "Al 3p": {"electrons_per_atom": 1.9, "centre_eV": -2.74, "lower_mark_eV": -7.9, "upper_mark_eV": -0.6}}, "states_at_the_fermi_level_per_eV_per_atom": 0.63, "mean_states_per_eV_per_atom_in_ranges_from_the_fermi_level": {"−1.5 to 0 eV": 0.95, "−0.3 to 0 eV": 0.48, "0 to 0.3 eV": 0.66, "0 to 1.5 eV": 0.64}, "shares_at_the_fermi_level_percent": {"Ru 4d": 32, "La 5d": 28, "Al 3p": 22, "La 4f": 4, "the rest": 13}, "states_at_the_fermi_level_per_eV_per_atom_of_its_element": {"La 5d": 0.53, "La 4f": 0.077, "Ru 4d": 0.61, "Al 3p": 0.42}}, "structure": {"cell": {"a": 7.262, "b": 4.173, "c": 16.303}, "sites": [["La", "4c", 0.0274, 0.25, 0.22], ["La", "4c", 0.1641, 0.25, 0.437], ["Ru", "4c", 0.2201, 0.25, 0.0677], ["Ru", "4c", 0.2683, 0.25, 0.8157], ["Al", "4c", 0.0002, 0.25, 0.9376], ["Al", "4c", 0.1505, 0.25, 0.6483]], "relaxed_in": "r²SCAN", "starting_structure": "a guess, made by putting other elements into another crystal's structure, and relaxing or resizing it with learned potentials"}, "ground_state": {"method": "r²SCAN", "program": "our DFT code", "energy_above_hull_meV_per_atom": 66, "magnetic_order": "none"}, "notes_on_the_results": {"notes": ["Within 1.5 eV of the Fermi level the density of states, per eV and atom and averaged over about 0.1 eV, is highest (1.98) at −1.40 eV. Within 1.5 eV of the Fermi level it is lowest (0.40) at −0.70 eV."]}, "run_times": {"this_property": ["Our DFT code, r²SCAN single point with density of states (24 atoms, 135 k-points, 576-point k-mesh for the density of states): 2.1 min on 16 vCPUs (Intel Xeon)."]}}